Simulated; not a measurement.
{"series": "Thermal ALD from TiCpCl3 and SiH3CH3", "what_changes": "the film or its face", "about": "These values are gathered from the members' own records, and the series may have further members that aren't given here. A pair of members is compared in the methods that have both. The methods disagree on it if two put it in opposite orders, each by more than any stated margin, and it's otherwise too close to tell if one is within that margin. Signs are counted likewise. A percentage is null where the mean size is within the margin. Agreement between methods doesn't show that they're right.", "quantities": [{"quantity": "the lowest temperature at which one dose of the precursor by itself leaves a C atom a nm² in broken ligands, in K", "methods_and_checks": ["Our own mean-field simulations of thermal ALD on one face of the film, every 25 °C from 50 to 650 °C, with rate constants from plane-wave DFT: rev-vdW-DF2's structures and vibrations, and each functional's single points. Doses are 10 Pa of the precursor for 2 s and 100 Pa of each co-reactant for 10 s. optB88-vdW is close kin to rev-vdW-DF2, and RPBE has no dispersion, which can give a molecule a false barrier to landing. The model has only the film's own surface and buries free carbon only where a quantity says so, so it can miss the decomposition that ends a real window. It assumes that by-products never return, so that an uphill cycle can run, that a dose of Si or B limits itself, and that just one layer of a compound film can react in a cycle, and mixes freely. It also assumes that H and a co-reactant's own species don't crowd the precursor's, though in DFT's layers they do. Many windows rest on that, so a note gives rev-vdW-DF2's value with shared crowding where it differs. Each cycle has its own list of steps, whose choice can change a carbon-bearing precursor's growth hundreds of times, and decide whether there is any. A full layer can jam, since a step's products need their whole size in it, which can give a false lack of growth. Growth can be very sensitive to those sizes: making one residue 7% smaller cut one cycle's a hundredfold, and giving fragments that differ only in H their own sizes, in place of one, moved some onsets by over 200 K, in several functionals alike. Growth counts as the film's where it's near its composition, the precursor doesn't go on depositing with its residues, and no one foreign solid stays favoured, with over one atom a nm² of its foreign elements on the face, through all the doses (in unlimited growth, the precursor's) of the last cycle, or of most of the last ones where they swing. One usually is after some dose, so a real film may be impure. Growth doesn't count as self-limited where a longer dose of the precursor, or of a co-reactant with Al or Zn, was found to raise the deposit steeply, to several layers. All four functionals put every checked deposition from a halide, a carbonyl or RuO4 too far uphill, by about half of its enthalpy's mean size, so a lack of growth, or etching, may be false even where they agree. This model missed our pass mark against published processes (70% of each outcome right, and temperatures within 50 K, better than guessing their median and 75% in order). So did an earlier version, whose cases guided its changes. It ran at its own doses, on flat faces, and is fitted to no case, but wasn't built blind to any. Growth counted, self-limited or not, at any temperature that the paper tried, unless one foreign solid stayed favoured. The figures are rev-vdW-DF2's. Its new cases are too few for a pass. Of 6 processes that grew the metal, it grew it in 3, but all of those are just old cases with one more dose. In 6 that grew an oxide or a nitride, it grew no metal, but nothing else either. For 7 precursors, its temperatures of decomposition were a mean 219 K from the published ones (42% of the absolute temperature; +162 K with its sign), or 120 K (23%; +40 K) if their carbon can become graphite, against 85 K for guessing their median. Many of the published ones are only upper bounds, and one is disputed. On the old cases, which are no test of the changes, it grew the metal in 19 of the 24 that did (RPBE in 4, and rev-vdW-DF2 in 2 if every adsorbate crowds every other), and wrongly in 3 of the 11 that didn't. It was off by 78 K (16%; +58 K) in 18 lowest reported temperatures of growth, against 47 K for guessing, and by 267 K (50%; +255 K) in 8 of decomposition, or 126 K (24%; +37 K) with graphite, against 86 K. Temperatures outside 50 to 650 °C count as those ends, and without graphite 9 of the 15 precursors didn't decompose below 650 °C. Most of the processes that grew the metal burn the ligands of Ru, Rh or Ir, and none confirms the model's growth from a chloride, or of a silicide or an aluminide. The model also missed our pass mark on published processes for Co, Cu, Ni, Pt, W and four nitrides, with no silicide or aluminide among them. They were listed beforehand, but the model was then changed after runs on closely related cycles, and a few weren't calculated. In rev-vdW-DF2 it grew the metal in 13 of 15 that did (7 if every adsorbate crowds every other, and 4 in RPBE), though two of those were only a Cu precursor's own decomposition. The count stayed at 13 until more of nitrogen's steps were added, which made it 14, but that came after these results had been seen, so the gain is no test. It grew the metal in just 2 of 12 more that had been set aside as poorer tests. It grew a conducting nitride in 2 of 10 that did, and only from 450 °C. Of 28 that gave an oxide, another nitride or nothing, it wrongly grew the conductor in 11 (4 with that crowding), and nothing in 14. With O₂ or O₃ as the only co-reactant, all 12 processes of Co, Cu, Ni and W really gave oxides, but it gave the metal in 7. It was off by a mean 122 K (23% of the absolute temperature; +89 K with its sign) in 11 lowest reported temperatures of growth, most of all on the nitrides, against 79 K for guessing their median. In 11 temperatures of decomposition, many only bounds and none on Cu or Ni, it was off by 264 K (51%; +264 K), or 135 K (26%; +84 K) with graphite, against 66 K. Those figures count as 650 °C the 2 that didn't grow below that, and the 7 that didn't decompose (1 with graphite)."], "members": [{"member": "C49-TiSi₂(021)", "note": "None up to 923 K in RPBE. With shared crowding, 798 K. The precursor's carbon has no sink in the model's main runs, so any that stays shuts the face, and limits the growth by assumption. A lack of deposition by the precursor alone, or a window's upper end, is therefore no sign that it's stable. In the other limit, if its carbon can also become graphite with no barrier, which may be too easy, the precursor alone first goes on depositing at 475 °C in rev-vdW-DF2. Only bare C atoms and chains become graphite, so any other fragments can jam the face, and delay that by over 100 K.", "rev-vdW-DF2": 598.0, "r²SCAN+rVV10": 598.0, "optB88-vdW": 573.0}, {"member": "C54-TiSi₂(111)", "note": "None up to 923 K in RPBE. The precursor's carbon has no sink in the model's main runs, so any that stays shuts the face, and limits the growth by assumption. A lack of deposition by the precursor alone, or a window's upper end, is therefore no sign that it's stable. In the other limit, if its carbon can also become graphite with no barrier, which may be too easy, the precursor alone first goes on depositing at 475 °C in rev-vdW-DF2. Only bare C atoms and chains become graphite, so any other fragments can jam the face, and delay that by over 100 K.", "rev-vdW-DF2": 623.0, "r²SCAN+rVV10": 648.0}, {"member": "C54-TiSi₂(131)", "note": "With shared crowding, 573 K. The precursor's carbon has no sink in the model's main runs, so any that stays shuts the face, and limits the growth by assumption. A lack of deposition by the precursor alone, or a window's upper end, is therefore no sign that it's stable. In the other limit, if its carbon can also become graphite with no barrier, which may be too easy, the precursor alone first goes on depositing at 425 °C in rev-vdW-DF2. Only bare C atoms and chains become graphite, so any other fragments can jam the face, and delay that by over 100 K.", "rev-vdW-DF2": 423.0, "optB88-vdW": 423.0, "RPBE": 573.0}, {"member": "TiSi(210)", "note": "With shared crowding, 448 K. The precursor's carbon has no sink in the model's main runs, so any that stays shuts the face, and limits the growth by assumption. A lack of deposition by the precursor alone, or a window's upper end, is therefore no sign that it's stable. In the other limit, if its carbon can also become graphite with no barrier, which may be too easy, the precursor alone first goes on depositing at 350 °C in rev-vdW-DF2. Only bare C atoms and chains become graphite, so any other fragments can jam the face, and delay that by over 100 K.", "r²SCAN+rVV10": 448.0, "RPBE": 748.0}, {"member": "Ti₅Si₃(0001)", "note": "Perhaps lower in rev-vdW-DF2, r²SCAN+rVV10, optB88-vdW and RPBE. The precursor's carbon has no sink in the model's main runs, so any that stays shuts the face, and limits the growth by assumption. A lack of deposition by the precursor alone, or a window's upper end, is therefore no sign that it's stable. In the other limit, if its carbon can also become graphite with no barrier, which may be too easy, the precursor alone still stops up to 650 °C in rev-vdW-DF2. Other residues, or fragments that don't reach bare C, can still shut the face, so that is no sign of stability either.", "rev-vdW-DF2": 323.0, "r²SCAN+rVV10": 323.0, "optB88-vdW": 323.0, "RPBE": 323.0}]}, {"quantity": "the lowest temperature at which the precursor by itself goes on depositing if its carbon can also become graphite with no barrier, in K", "methods_and_checks": ["Our own mean-field simulations of thermal ALD on one face of the film, every 25 °C from 50 to 650 °C, with rate constants from plane-wave DFT: rev-vdW-DF2's structures and vibrations, and each functional's single points. Doses are 10 Pa of the precursor for 2 s and 100 Pa of each co-reactant for 10 s. optB88-vdW is close kin to rev-vdW-DF2, and RPBE has no dispersion, which can give a molecule a false barrier to landing. The model has only the film's own surface and buries free carbon only where a quantity says so, so it can miss the decomposition that ends a real window. It assumes that by-products never return, so that an uphill cycle can run, that a dose of Si or B limits itself, and that just one layer of a compound film can react in a cycle, and mixes freely. It also assumes that H and a co-reactant's own species don't crowd the precursor's, though in DFT's layers they do. Many windows rest on that, so a note gives rev-vdW-DF2's value with shared crowding where it differs. Each cycle has its own list of steps, whose choice can change a carbon-bearing precursor's growth hundreds of times, and decide whether there is any. A full layer can jam, since a step's products need their whole size in it, which can give a false lack of growth. Growth can be very sensitive to those sizes: making one residue 7% smaller cut one cycle's a hundredfold, and giving fragments that differ only in H their own sizes, in place of one, moved some onsets by over 200 K, in several functionals alike. Growth counts as the film's where it's near its composition, the precursor doesn't go on depositing with its residues, and no one foreign solid stays favoured, with over one atom a nm² of its foreign elements on the face, through all the doses (in unlimited growth, the precursor's) of the last cycle, or of most of the last ones where they swing. One usually is after some dose, so a real film may be impure. Growth doesn't count as self-limited where a longer dose of the precursor, or of a co-reactant with Al or Zn, was found to raise the deposit steeply, to several layers. All four functionals put every checked deposition from a halide, a carbonyl or RuO4 too far uphill, by about half of its enthalpy's mean size, so a lack of growth, or etching, may be false even where they agree. This model missed our pass mark against published processes (70% of each outcome right, and temperatures within 50 K, better than guessing their median and 75% in order). So did an earlier version, whose cases guided its changes. It ran at its own doses, on flat faces, and is fitted to no case, but wasn't built blind to any. Growth counted, self-limited or not, at any temperature that the paper tried, unless one foreign solid stayed favoured. The figures are rev-vdW-DF2's. Its new cases are too few for a pass. Of 6 processes that grew the metal, it grew it in 3, but all of those are just old cases with one more dose. In 6 that grew an oxide or a nitride, it grew no metal, but nothing else either. For 7 precursors, its temperatures of decomposition were a mean 219 K from the published ones (42% of the absolute temperature; +162 K with its sign), or 120 K (23%; +40 K) if their carbon can become graphite, against 85 K for guessing their median. Many of the published ones are only upper bounds, and one is disputed. On the old cases, which are no test of the changes, it grew the metal in 19 of the 24 that did (RPBE in 4, and rev-vdW-DF2 in 2 if every adsorbate crowds every other), and wrongly in 3 of the 11 that didn't. It was off by 78 K (16%; +58 K) in 18 lowest reported temperatures of growth, against 47 K for guessing, and by 267 K (50%; +255 K) in 8 of decomposition, or 126 K (24%; +37 K) with graphite, against 86 K. Temperatures outside 50 to 650 °C count as those ends, and without graphite 9 of the 15 precursors didn't decompose below 650 °C. Most of the processes that grew the metal burn the ligands of Ru, Rh or Ir, and none confirms the model's growth from a chloride, or of a silicide or an aluminide. The model also missed our pass mark on published processes for Co, Cu, Ni, Pt, W and four nitrides, with no silicide or aluminide among them. They were listed beforehand, but the model was then changed after runs on closely related cycles, and a few weren't calculated. In rev-vdW-DF2 it grew the metal in 13 of 15 that did (7 if every adsorbate crowds every other, and 4 in RPBE), though two of those were only a Cu precursor's own decomposition. The count stayed at 13 until more of nitrogen's steps were added, which made it 14, but that came after these results had been seen, so the gain is no test. It grew the metal in just 2 of 12 more that had been set aside as poorer tests. It grew a conducting nitride in 2 of 10 that did, and only from 450 °C. Of 28 that gave an oxide, another nitride or nothing, it wrongly grew the conductor in 11 (4 with that crowding), and nothing in 14. With O₂ or O₃ as the only co-reactant, all 12 processes of Co, Cu, Ni and W really gave oxides, but it gave the metal in 7. It was off by a mean 122 K (23% of the absolute temperature; +89 K with its sign) in 11 lowest reported temperatures of growth, most of all on the nitrides, against 79 K for guessing their median. In 11 temperatures of decomposition, many only bounds and none on Cu or Ni, it was off by 264 K (51%; +264 K), or 135 K (26%; +84 K) with graphite, against 66 K. Those figures count as 650 °C the 2 that didn't grow below that, and the 7 that didn't decompose (1 with graphite)."], "members": [{"member": "C49-TiSi₂(021)", "note": "No temperature can be given in RPBE. The precursor's carbon has no sink in the model's main runs, so any that stays shuts the face, and limits the growth by assumption. A lack of deposition by the precursor alone, or a window's upper end, is therefore no sign that it's stable. In the other limit, if its carbon can also become graphite with no barrier, which may be too easy, the precursor alone first goes on depositing at 475 °C in rev-vdW-DF2. Only bare C atoms and chains become graphite, so any other fragments can jam the face, and delay that by over 100 K.", "rev-vdW-DF2": 748.0, "r²SCAN+rVV10": 623.0, "optB88-vdW": 573.0}, {"member": "C54-TiSi₂(111)", "note": "No temperature can be given in RPBE. With shared crowding, 923 K. The precursor's carbon has no sink in the model's main runs, so any that stays shuts the face, and limits the growth by assumption. A lack of deposition by the precursor alone, or a window's upper end, is therefore no sign that it's stable. In the other limit, if its carbon can also become graphite with no barrier, which may be too easy, the precursor alone first goes on depositing at 475 °C in rev-vdW-DF2. Only bare C atoms and chains become graphite, so any other fragments can jam the face, and delay that by over 100 K.", "rev-vdW-DF2": 748.0, "r²SCAN+rVV10": 773.0, "optB88-vdW": 723.0}, {"member": "C54-TiSi₂(131)", "note": "The precursor's carbon has no sink in the model's main runs, so any that stays shuts the face, and limits the growth by assumption. A lack of deposition by the precursor alone, or a window's upper end, is therefore no sign that it's stable. In the other limit, if its carbon can also become graphite with no barrier, which may be too easy, the precursor alone first goes on depositing at 425 °C in rev-vdW-DF2. Only bare C atoms and chains become graphite, so any other fragments can jam the face, and delay that by over 100 K.", "rev-vdW-DF2": 698.0, "r²SCAN+rVV10": 748.0, "optB88-vdW": 698.0, "RPBE": 748.0}, {"member": "TiSi(210)", "note": "The precursor's carbon has no sink in the model's main runs, so any that stays shuts the face, and limits the growth by assumption. A lack of deposition by the precursor alone, or a window's upper end, is therefore no sign that it's stable. In the other limit, if its carbon can also become graphite with no barrier, which may be too easy, the precursor alone first goes on depositing at 350 °C in rev-vdW-DF2. Only bare C atoms and chains become graphite, so any other fragments can jam the face, and delay that by over 100 K.", "rev-vdW-DF2": 623.0, "r²SCAN+rVV10": 648.0, "optB88-vdW": 623.0, "RPBE": 773.0}, {"member": "Ti₅Si₃(0001)", "note": "No temperature can be given in rev-vdW-DF2, r²SCAN+rVV10, optB88-vdW and RPBE. The precursor's carbon has no sink in the model's main runs, so any that stays shuts the face, and limits the growth by assumption. A lack of deposition by the precursor alone, or a window's upper end, is therefore no sign that it's stable. In the other limit, if its carbon can also become graphite with no barrier, which may be too easy, the precursor alone still stops up to 650 °C in rev-vdW-DF2. Other residues, or fragments that don't reach bare C, can still shut the face, so that is no sign of stability either."}], "agreement": {"margin": 25.0, "all methods but RPBE": {"on_each_member's_sign": {"agree": 4, "disagree": 0}, "on_each_pair's_order": {"agree": 2, "disagree": 2, "too_close_to_tell": 2}}, "all methods": {"on_each_member's_sign": {"agree": 4, "disagree": 0}, "on_each_pair's_order": {"agree": 1, "disagree": 2, "too_close_to_tell": 3}}, "r²SCAN+rVV10 against rev-vdW-DF2": {"on_each_member's_sign": {"agree": 4, "disagree": 0}, "on_each_pair's_order": {"agree": 2, "disagree": 1, "too_close_to_tell": 3}, "mean_difference": -6.25, "mean_absolute_difference_as_percent_of_the_mean_size": 8.0, "mean_absolute_difference_in_changes_between_members_as_percent_of_their_mean_size": 123.5}, "optB88-vdW against rev-vdW-DF2": {"on_each_member's_sign": {"agree": 4, "disagree": 0}, "on_each_pair's_order": {"agree": 2, "disagree": 2, "too_close_to_tell": 2}, "mean_difference": -50.0, "mean_absolute_difference_as_percent_of_the_mean_size": 7.1, "mean_absolute_difference_in_changes_between_members_as_percent_of_their_mean_size": 129.4}, "RPBE against rev-vdW-DF2": {"on_each_member's_sign": {"agree": 2, "disagree": 0}, "on_each_pair's_order": {"agree": 0, "disagree": 0, "too_close_to_tell": 1}, "mean_difference": 100.0, "mean_absolute_difference_as_percent_of_the_mean_size": 15.1, "mean_absolute_difference_in_changes_between_members_as_percent_of_their_mean_size": 133.3}}}, {"quantity": "the width of the film's window of self-limited growth up to 400 °C, in K (25 for each temperature in it)", "methods_and_checks": ["Our own mean-field simulations of thermal ALD on one face of the film, every 25 °C from 50 to 650 °C, with rate constants from plane-wave DFT: rev-vdW-DF2's structures and vibrations, and each functional's single points. Doses are 10 Pa of the precursor for 2 s and 100 Pa of each co-reactant for 10 s. optB88-vdW is close kin to rev-vdW-DF2, and RPBE has no dispersion, which can give a molecule a false barrier to landing. The model has only the film's own surface and buries free carbon only where a quantity says so, so it can miss the decomposition that ends a real window. It assumes that by-products never return, so that an uphill cycle can run, that a dose of Si or B limits itself, and that just one layer of a compound film can react in a cycle, and mixes freely. It also assumes that H and a co-reactant's own species don't crowd the precursor's, though in DFT's layers they do. Many windows rest on that, so a note gives rev-vdW-DF2's value with shared crowding where it differs. Each cycle has its own list of steps, whose choice can change a carbon-bearing precursor's growth hundreds of times, and decide whether there is any. A full layer can jam, since a step's products need their whole size in it, which can give a false lack of growth. Growth can be very sensitive to those sizes: making one residue 7% smaller cut one cycle's a hundredfold, and giving fragments that differ only in H their own sizes, in place of one, moved some onsets by over 200 K, in several functionals alike. Growth counts as the film's where it's near its composition, the precursor doesn't go on depositing with its residues, and no one foreign solid stays favoured, with over one atom a nm² of its foreign elements on the face, through all the doses (in unlimited growth, the precursor's) of the last cycle, or of most of the last ones where they swing. One usually is after some dose, so a real film may be impure. Growth doesn't count as self-limited where a longer dose of the precursor, or of a co-reactant with Al or Zn, was found to raise the deposit steeply, to several layers. All four functionals put every checked deposition from a halide, a carbonyl or RuO4 too far uphill, by about half of its enthalpy's mean size, so a lack of growth, or etching, may be false even where they agree. This model missed our pass mark against published processes (70% of each outcome right, and temperatures within 50 K, better than guessing their median and 75% in order). So did an earlier version, whose cases guided its changes. It ran at its own doses, on flat faces, and is fitted to no case, but wasn't built blind to any. Growth counted, self-limited or not, at any temperature that the paper tried, unless one foreign solid stayed favoured. The figures are rev-vdW-DF2's. Its new cases are too few for a pass. Of 6 processes that grew the metal, it grew it in 3, but all of those are just old cases with one more dose. In 6 that grew an oxide or a nitride, it grew no metal, but nothing else either. For 7 precursors, its temperatures of decomposition were a mean 219 K from the published ones (42% of the absolute temperature; +162 K with its sign), or 120 K (23%; +40 K) if their carbon can become graphite, against 85 K for guessing their median. Many of the published ones are only upper bounds, and one is disputed. On the old cases, which are no test of the changes, it grew the metal in 19 of the 24 that did (RPBE in 4, and rev-vdW-DF2 in 2 if every adsorbate crowds every other), and wrongly in 3 of the 11 that didn't. It was off by 78 K (16%; +58 K) in 18 lowest reported temperatures of growth, against 47 K for guessing, and by 267 K (50%; +255 K) in 8 of decomposition, or 126 K (24%; +37 K) with graphite, against 86 K. Temperatures outside 50 to 650 °C count as those ends, and without graphite 9 of the 15 precursors didn't decompose below 650 °C. Most of the processes that grew the metal burn the ligands of Ru, Rh or Ir, and none confirms the model's growth from a chloride, or of a silicide or an aluminide. The model also missed our pass mark on published processes for Co, Cu, Ni, Pt, W and four nitrides, with no silicide or aluminide among them. They were listed beforehand, but the model was then changed after runs on closely related cycles, and a few weren't calculated. In rev-vdW-DF2 it grew the metal in 13 of 15 that did (7 if every adsorbate crowds every other, and 4 in RPBE), though two of those were only a Cu precursor's own decomposition. The count stayed at 13 until more of nitrogen's steps were added, which made it 14, but that came after these results had been seen, so the gain is no test. It grew the metal in just 2 of 12 more that had been set aside as poorer tests. It grew a conducting nitride in 2 of 10 that did, and only from 450 °C. Of 28 that gave an oxide, another nitride or nothing, it wrongly grew the conductor in 11 (4 with that crowding), and nothing in 14. With O₂ or O₃ as the only co-reactant, all 12 processes of Co, Cu, Ni and W really gave oxides, but it gave the metal in 7. It was off by a mean 122 K (23% of the absolute temperature; +89 K with its sign) in 11 lowest reported temperatures of growth, most of all on the nitrides, against 79 K for guessing their median. In 11 temperatures of decomposition, many only bounds and none on Cu or Ni, it was off by 264 K (51%; +264 K), or 135 K (26%; +84 K) with graphite, against 66 K. Those figures count as 650 °C the 2 that didn't grow below that, and the 7 that didn't decompose (1 with graphite)."], "members": [{"member": "C49-TiSi₂(021)", "note": "The precursor's carbon has no sink in the model's main runs, so any that stays shuts the face, and limits the growth by assumption. A lack of deposition by the precursor alone, or a window's upper end, is therefore no sign that it's stable. In the other limit, if its carbon can also become graphite with no barrier, which may be too easy, the precursor alone first goes on depositing at 475 °C in rev-vdW-DF2. Only bare C atoms and chains become graphite, so any other fragments can jam the face, and delay that by over 100 K.", "rev-vdW-DF2": 0.0, "r²SCAN+rVV10": 0.0, "optB88-vdW": 0.0, "RPBE": 0.0}, {"member": "C54-TiSi₂(111)", "note": "The precursor's carbon has no sink in the model's main runs, so any that stays shuts the face, and limits the growth by assumption. A lack of deposition by the precursor alone, or a window's upper end, is therefore no sign that it's stable. In the other limit, if its carbon can also become graphite with no barrier, which may be too easy, the precursor alone first goes on depositing at 475 °C in rev-vdW-DF2. Only bare C atoms and chains become graphite, so any other fragments can jam the face, and delay that by over 100 K. Near or below the simulated amounts of Si*, DFT's layers rebuild the face or react, so their saturation is unsure, and a real face may go on reacting.", "rev-vdW-DF2": 0.0, "r²SCAN+rVV10": 0.0, "optB88-vdW": 0.0, "RPBE": 0.0}, {"member": "C54-TiSi₂(131)", "note": "The precursor's carbon has no sink in the model's main runs, so any that stays shuts the face, and limits the growth by assumption. A lack of deposition by the precursor alone, or a window's upper end, is therefore no sign that it's stable. In the other limit, if its carbon can also become graphite with no barrier, which may be too easy, the precursor alone first goes on depositing at 425 °C in rev-vdW-DF2. Only bare C atoms and chains become graphite, so any other fragments can jam the face, and delay that by over 100 K. Near or below the simulated amounts of Si*, DFT's layers rebuild the face or react, so their saturation is unsure, and a real face may go on reacting.", "rev-vdW-DF2": 0.0, "r²SCAN+rVV10": 0.0, "optB88-vdW": 0.0, "RPBE": 0.0}, {"member": "TiSi(210)", "note": "The precursor's carbon has no sink in the model's main runs, so any that stays shuts the face, and limits the growth by assumption. A lack of deposition by the precursor alone, or a window's upper end, is therefore no sign that it's stable. In the other limit, if its carbon can also become graphite with no barrier, which may be too easy, the precursor alone first goes on depositing at 350 °C in rev-vdW-DF2. Only bare C atoms and chains become graphite, so any other fragments can jam the face, and delay that by over 100 K. ", "rev-vdW-DF2": 0.0, "r²SCAN+rVV10": 0.0, "optB88-vdW": 0.0, "RPBE": 0.0}, {"member": "Ti₅Si₃(0001)", "note": "The precursor's carbon has no sink in the model's main runs, so any that stays shuts the face, and limits the growth by assumption. A lack of deposition by the precursor alone, or a window's upper end, is therefore no sign that it's stable. In the other limit, if its carbon can also become graphite with no barrier, which may be too easy, the precursor alone still stops up to 650 °C in rev-vdW-DF2. Other residues, or fragments that don't reach bare C, can still shut the face, so that is no sign of stability either.", "rev-vdW-DF2": 0.0, "r²SCAN+rVV10": 0.0, "optB88-vdW": 0.0, "RPBE": 0.0}], "agreement": {"margin": 25.0, "all methods but RPBE": {"on_each_member's_sign": {"agree": 0, "disagree": 0, "too_close_to_tell": 5}, "on_each_pair's_order": {"agree": 0, "disagree": 0, "too_close_to_tell": 10}}, "all methods": {"on_each_member's_sign": {"agree": 0, "disagree": 0, "too_close_to_tell": 5}, "on_each_pair's_order": {"agree": 0, "disagree": 0, "too_close_to_tell": 10}}, "r²SCAN+rVV10 against rev-vdW-DF2": {"on_each_member's_sign": {"agree": 0, "disagree": 0, "too_close_to_tell": 5}, "on_each_pair's_order": {"agree": 0, "disagree": 0, "too_close_to_tell": 10}, "mean_difference": 0.0, "mean_absolute_difference_as_percent_of_the_mean_size": null, "mean_absolute_difference_in_changes_between_members_as_percent_of_their_mean_size": null}, "optB88-vdW against rev-vdW-DF2": {"on_each_member's_sign": {"agree": 0, "disagree": 0, "too_close_to_tell": 5}, "on_each_pair's_order": {"agree": 0, "disagree": 0, "too_close_to_tell": 10}, "mean_difference": 0.0, "mean_absolute_difference_as_percent_of_the_mean_size": null, "mean_absolute_difference_in_changes_between_members_as_percent_of_their_mean_size": null}, "RPBE against rev-vdW-DF2": {"on_each_member's_sign": {"agree": 0, "disagree": 0, "too_close_to_tell": 5}, "on_each_pair's_order": {"agree": 0, "disagree": 0, "too_close_to_tell": 10}, "mean_difference": 0.0, "mean_absolute_difference_as_percent_of_the_mean_size": null, "mean_absolute_difference_in_changes_between_members_as_percent_of_their_mean_size": null}}}]}